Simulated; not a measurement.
{"material": "I-42d CuGaSe₂(110) on Cmcm Sr₂Ta₂O₇(010)", "family": "junctions of semiconductors and insulators", "design": {"substrate": "Sr2Ta2O7", "film": "CuGaSe2", "fit": 1}, "method": "One abrupt interface between two stoichiometric slabs in vacuum, at 0 K, with the film strained to the substrate. Indices are on the axes of each space group's standard setting. Each crystal was relaxed beforehand in r²SCAN+rVV10 in VASP. The learned potential PET-MAD ranked its faces and endings, and with D3 chose the arrangement, and but for magnetic metals and some other magnets set the film's thinning and inner displacements and each slab's far face, which DFT holds as they are. r²SCAN+rVV10 in our DFT code (PAW, 480 eV, dipole correction) relaxed up to 6 Å on each side of the interface, and the same atoms of each slab alone, for up to three pairs of endings. The values are those of the pair with the highest work of separation less the cost of its two cuts, which is the potential's less what the bare slabs gain in DFT. Band edges are those of the unstrained bulk crystals in HSE06, plus any spin–orbit shift from r²SCAN in VASP, lined up by the atoms' potentials in each slab's middle, and followed to the interface along any field there.", "check_against_measurements": {"summary": "The valence offsets were compared with published measurements on 103 pairs, whatever face was measured, and the conduction offsets on 40, many of them derived from measured gaps. They were 0.91 and 0.93 eV off (root mean square). Half of the valence offsets were within 0.38 eV, but 19 missed by over 1 eV, and the worst by 3.9 eV. Sorted afterwards, those with a face that is said to be made neutral by a partly filled plane, or with a warning of a field, did no better than predicting no change, and those with a gap of over 6 eV were about 1.2 eV off. The work and the dipole are unchecked. About a fifth of the library was added after this comparison: most of its magnets, ordered alloys and semimetals, every crystal of over 24 atoms, and those with Pr, Nd or a noble gas.", "properties": {"valence offset": {"bar": "missed, with a mean error in a change of 0.92 eV, against a bar of 0.35 and 1.76 for predicting no change", "least_change_taken_as_resolved": "0.95 eV"}, "conduction offset": {"bar": "missed, with a mean error in a change of 0.70 eV, against a bar of 0.35 and 1.42 for predicting no change", "least_change_taken_as_resolved": "0.95 eV"}}}, "known_limit": "Our DFT code often warns that a k-mesh, which is shifted off Γ, lacks the crystal's symmetry. For 107 bulk crystals with that warning, the HSE06 gaps were within 0.1 eV of VASP's. Its effect on the slabs is untested.", "warnings": ["Nothing tests how far the two crystals would react in time, or whether this interface could be grown. Other faces, endings or oxygen contents can give very different values."], "substrate": {"formula": "Sr2Ta2O7", "space_group": "Cmcm", "lattice_lengths_A": [3.955, 27.185, 5.689], "face": "(010)", "cells_in_the_ending": 1, "outer_planes_before_relaxing": "SrO₂, TaO at 1.6 Å", "on_the_relaxed_bare_face": "each element's outermost atom lies at a depth of 0.0 Å for O, 0.5 Å for Sr and 1.2 Å for Ta", "hse06_gap_eV": 4.36, "r2scan_rvv10_gap_without_spin_orbit_coupling_eV": 3.43, "spin_orbit_coupling_included": true, "bare_ionisation_energy_eV": 7.54, "bare_electron_affinity_eV": 3.19}, "film": {"formula": "CuGaSe2", "space_group": "I-42d", "lattice_lengths_A": [5.594, 5.594, 11.04], "face": "(110)", "cells_in_the_ending": 1, "outer_planes_before_relaxing": "CuGaSe₂, CuGaSe₂ at 2.0 Å", "on_the_relaxed_bare_face": "each element's outermost atom lies at a depth of 0.0 Å for Se, 0.9 Å for Ga and 0.9 Å for Cu", "note": "The lattice lengths are the unstrained crystal's, and the bare levels the strained film's.", "hse06_gap_eV": 1.36, "r2scan_rvv10_gap_without_spin_orbit_coupling_eV": 0.59, "spin_orbit_coupling_included": true, "bare_ionisation_energy_eV": 5.6, "bare_electron_affinity_eV": 4.24}, "fit": "1 cell of CuGaSe₂(110) on 2 of Sr₂Ta₂O₇(010), with [1-1-1] along [10-1], in 45.0 Å² and 136 atoms; the film is strained by +3.1% and +0.0% in the plane and −1.4% along its normal", "values": {"valence_offset_eV": 3.2, "conduction_offset_eV": 0.2, "work_of_separation_J_per_m2": 0.73, "shortest_distance_across_A": 1.97, "interface_dipole_eV": 1.26, "alignment": "staggered (type II), with the lower conduction edge in Sr₂Ta₂O₇ and the higher valence edge in CuGaSe₂"}, "standard_errors": {}, "definitions": {"valence_offset_eV": "The film's valence edge less the substrate's.", "conduction_offset_eV": "The film's conduction edge less the substrate's.", "work_of_separation_J_per_m2": "The energy to part the interface into two relaxed slabs, with the film still strained.", "shortest_distance_across_A": "The shortest distance between an atom of the substrate and one of the film.", "interface_dipole_eV": "How far joining raises the film's levels against the substrate's, from where a common vacuum level puts them."}, "search": ["the learned potential PET-MAD, with D3's dispersion, relaxed 32 placings, and has a work of separation of 0.74 J/m² for this one", "Sr₂Ta₂O₇ ends, before relaxing and in one cell of its face, in SrO₂, TaO at 1.6 Å", "CuGaSe₂ ends, before relaxing and in one cell of its face, in CuGaSe₂, CuGaSe₂ at 2.0 Å"], "other_endings": [], "bonding": "shortest distance across 1.97 Å (Ga–O, the film's atom first); contacts within 1.17 times their covalent radii and 0.7 Å of both atoms' shortest: Ga–O 2.2 per nm² at 1.97 Å, Cu–O 2.2 per nm² at 2.12 Å, Se–Sr 4.4 per nm² at 3.08–3.12 Å", "structure": {"cell_A": [[3.955, 5.689, 0.0], [-3.955, 5.689, 0.0], [0.0, 0.0, 64.0]], "symbols": "Sr O O Ta O O O Ta Sr O O O O Sr Ta O O O Ta O O Sr Sr O O Ta O O O Ta Sr O O O O Sr Ta O O O Ta O O Sr Sr O O Ta O O O Ta Sr O O O O Sr Ta O O O Ta O O Sr Sr O O Ta O O O Ta Sr O O O O Sr Ta O O O Ta O O Sr Se Cu Ga Se Se Cu Ga Se Se Cu Ga Se Se Cu Ga Se Se Cu Ga Se Se Cu Ga Se Se Cu Ga Se Se Cu Ga Se Se Cu Ga Se Se Cu Ga Se Se Cu Ga Se Se Cu Ga Se", "substrate_atoms": 88, "positions_from_the_learned_potential_A": [[0.0, 4.26, 8.2], [1.98, 2.86, 7.7], [-1.98, 5.66, 7.71], [-1.98, 7.11, 8.82], [0.0, 1.42, 9.18], [-1.98, 8.51, 10.54], [-1.98, 5.72, 10.55], [1.98, 4.27, 11.77], [0.01, 1.42, 11.78], [0.0, 4.27, 11.98], [-1.98, 8.53, 13.26], [-1.98, 5.69, 13.26], [-0.0, 7.11, 14.54], [-0.0, 9.96, 14.71], [-1.98, 7.11, 14.76], [1.98, 2.89, 15.96], [1.98, 5.64, 15.96], [-0.0, 9.96, 17.32], [1.98, 4.27, 17.61], [1.98, 2.91, 18.88], [1.98, 5.63, 18.88], [-0.0, 7.11, 19.05], [1.98, 4.27, 21.06], [0.0, 2.78, 21.23], [0.0, 0.06, 21.23], [0.0, 1.42, 22.5], [-1.98, 7.11, 22.79], [-0.0, 8.49, 24.15], [-0.0, 5.74, 24.15], [0.0, 4.27, 25.36], [-1.98, 7.11, 25.4], [1.98, 4.27, 25.57], [0.0, 2.84, 26.85], [0.0, 0.0, 26.85], [-1.98, 7.12, 28.15], [1.98, 4.27, 28.28], [0.0, 1.44, 28.36], [0.03, 2.76, 29.72], [0.02, 5.51, 29.41], [1.96, 4.29, 31.01], [-0.02, 4.52, 31.17], [0.06, 8.98, 32.65], [0.07, 0.43, 32.03], [-1.97, 7.61, 32.45], [0.0, 9.95, 8.2], [-1.98, 2.86, 7.7], [1.98, 5.66, 7.71], [1.98, 7.11, 8.82], [0.0, 7.11, 9.18], [1.97, 8.51, 10.54], [1.98, 5.72, 10.55], [-1.97, 4.27, 11.77], [0.01, 7.11, 11.78], [0.0, 9.96, 11.98], [1.98, 8.53, 13.26], [1.98, 5.69, 13.26], [-0.0, 1.42, 14.54], [-0.0, 4.27, 14.71], [1.98, 7.11, 14.76], [-1.98, 2.89, 15.96], [-1.98, 5.64, 15.96], [-0.0, 4.27, 17.32], [-1.98, 4.27, 17.61], [-1.98, 2.91, 18.88], [-1.98, 5.63, 18.88], [-0.0, 1.42, 19.05], [-1.98, 4.27, 21.06], [0.0, 8.47, 21.23], [0.0, 5.75, 21.23], [-0.0, 7.11, 22.5], [1.98, 7.11, 22.79], [-0.0, 2.8, 24.15], [-0.0, 0.05, 24.15], [0.0, 9.96, 25.36], [1.98, 7.11, 25.4], [-1.98, 4.27, 25.57], [0.0, 8.53, 26.85], [0.0, 5.69, 26.85], [1.98, 7.14, 28.17], [-1.98, 4.28, 28.26], [-0.0, 7.15, 28.34], [-0.03, 8.47, 29.68], [-0.02, 11.2, 29.4], [-1.97, 4.22, 30.9], [0.02, 10.19, 31.22], [-0.06, 3.38, 32.8], [-0.08, 6.11, 32.03], [1.97, 7.47, 32.24], [-0.07, 8.28, 55.98], [-2.13, 7.21, 55.4], [2.03, 7.26, 55.4], [-0.05, 2.55, 56.3], [-2.0, 5.3, 54.03], [-0.11, 3.69, 54.21], [-0.1, 9.68, 54.03], [1.81, 5.3, 54.03], [-0.07, 2.49, 52.11], [1.9, 6.79, 52.13], [-2.03, 6.77, 52.1], [-0.06, 8.21, 52.06], [1.92, 5.36, 50.16], [-0.07, 9.64, 50.14], [-0.07, 3.94, 50.14], [-2.06, 5.35, 50.12], [-0.09, 8.2, 48.21], [-2.05, 6.79, 48.19], [1.91, 6.79, 48.19], [-0.05, 2.51, 48.17], [-2.03, 5.36, 46.26], [-0.07, 3.95, 46.23], [-0.07, 9.63, 46.24], [1.89, 5.35, 46.22], [-0.09, 2.51, 44.3], [1.91, 6.79, 44.29], [-2.05, 6.79, 44.29], [-0.05, 8.2, 44.26], [1.92, 5.36, 42.36], [-0.07, 9.64, 42.33], [-0.07, 3.94, 42.34], [-2.06, 5.35, 42.32], [-0.09, 8.2, 40.4], [-2.05, 6.79, 40.39], [1.91, 6.79, 40.38], [-0.05, 2.51, 40.36], [-2.02, 5.33, 38.5], [-0.06, 3.89, 38.36], [-0.06, 9.63, 38.42], [1.89, 5.34, 38.44], [-0.07, 2.52, 36.39], [1.94, 6.77, 36.52], [-2.04, 6.8, 36.57], [-0.02, 8.15, 36.49], [2.01, 5.42, 34.58], [-0.07, 9.65, 34.67], [0.04, 4.18, 34.56], [-2.05, 5.36, 34.65]], "relaxed_positions_A": [[0.0, 4.26, 8.2], [1.98, 2.86, 7.7], [-1.98, 5.66, 7.71], [-1.98, 7.11, 8.82], [0.0, 1.42, 9.18], [-1.98, 8.51, 10.54], [-1.98, 5.72, 10.55], [1.98, 4.27, 11.77], [0.01, 1.42, 11.78], [0.0, 4.27, 11.98], [-1.98, 8.53, 13.26], [-1.98, 5.69, 13.26], [0.0, 7.11, 14.54], [0.0, 9.96, 14.71], [-1.98, 7.11, 14.76], [1.98, 2.89, 15.96], [1.98, 5.64, 15.96], [0.0, 9.96, 17.32], [1.98, 4.27, 17.61], [1.98, 2.91, 18.88], [1.98, 5.63, 18.88], [0.0, 7.11, 19.05], [1.98, 4.27, 21.06], [0.0, 2.78, 21.23], [0.0, 0.06, 21.23], [0.0, 1.42, 22.5], [-1.98, 7.11, 22.79], [0.0, 8.49, 24.15], [0.0, 5.74, 24.15], [0.0, 4.27, 25.36], [-1.98, 7.11, 25.4], [1.98, 4.27, 25.57], [0.0, 2.84, 26.85], [0.0, 0.0, 26.85], [-1.98, 7.12, 28.14], [1.98, 4.26, 28.3], [0.0, 1.44, 28.36], [0.03, 2.78, 29.7], [0.01, 5.53, 29.42], [1.96, 4.3, 31.0], [-0.02, 4.5, 31.2], [0.05, 8.98, 32.66], [0.07, 0.43, 32.02], [-1.97, 7.57, 32.51], [0.0, 9.95, 8.2], [-1.98, 2.86, 7.7], [1.98, 5.66, 7.71], [1.98, 7.11, 8.82], [0.0, 7.11, 9.18], [1.97, 8.51, 10.54], [1.98, 5.72, 10.55], [-1.97, 4.27, 11.77], [0.01, 7.11, 11.78], [0.0, 9.96, 11.98], [1.98, 8.53, 13.26], [1.98, 5.69, 13.26], [0.0, 1.42, 14.54], [0.0, 4.27, 14.71], [1.98, 7.11, 14.76], [-1.98, 2.89, 15.96], [-1.98, 5.64, 15.96], [0.0, 4.27, 17.32], [-1.98, 4.27, 17.61], [-1.98, 2.91, 18.88], [-1.98, 5.63, 18.88], [0.0, 1.42, 19.05], [-1.98, 4.27, 21.06], [0.0, 8.47, 21.23], [0.0, 5.75, 21.23], [0.0, 7.11, 22.5], [1.98, 7.11, 22.79], [0.0, 2.8, 24.15], [0.0, 0.05, 24.15], [0.0, 9.96, 25.36], [1.98, 7.11, 25.4], [-1.98, 4.27, 25.57], [0.0, 8.53, 26.85], [0.0, 5.69, 26.85], [1.98, 7.15, 28.16], [-1.98, 4.27, 28.28], [-0.0, 7.14, 28.35], [-0.03, 8.48, 29.67], [-0.02, 11.21, 29.41], [-1.97, 4.22, 30.9], [0.02, 10.18, 31.22], [-0.06, 3.37, 32.81], [-0.08, 6.1, 32.03], [1.97, 7.44, 32.31], [-0.05, 8.26, 56.01], [-2.11, 7.18, 55.43], [2.05, 7.23, 55.43], [-0.03, 2.53, 56.33], [-1.98, 5.28, 54.06], [-0.1, 3.67, 54.24], [-0.08, 9.66, 54.06], [1.83, 5.28, 54.06], [-0.05, 2.47, 52.14], [1.92, 6.77, 52.16], [-2.01, 6.75, 52.13], [-0.04, 8.19, 52.09], [1.94, 5.33, 50.19], [-0.05, 9.61, 50.17], [-0.05, 3.92, 50.17], [-2.04, 5.33, 50.15], [-0.07, 8.17, 48.24], [-2.03, 6.77, 48.22], [1.93, 6.77, 48.22], [-0.03, 2.49, 48.2], [-2.01, 5.33, 46.29], [-0.05, 3.92, 46.26], [-0.05, 9.61, 46.27], [1.91, 5.33, 46.25], [-0.07, 2.48, 44.33], [1.93, 6.77, 44.32], [-2.03, 6.77, 44.32], [-0.03, 8.18, 44.3], [1.94, 5.33, 42.39], [-0.05, 9.61, 42.36], [-0.05, 3.92, 42.37], [-2.04, 5.33, 42.35], [-0.07, 8.17, 40.43], [-2.03, 6.77, 40.42], [1.93, 6.77, 40.41], [-0.03, 2.49, 40.39], [-2.01, 5.31, 38.53], [-0.05, 3.89, 38.42], [-0.05, 9.6, 38.46], [1.91, 5.31, 38.47], [-0.06, 2.5, 36.44], [1.96, 6.74, 36.55], [-2.04, 6.77, 36.6], [-0.01, 8.12, 36.51], [2.02, 5.38, 34.6], [-0.07, 9.6, 34.69], [0.04, 4.16, 34.61], [-2.06, 5.33, 34.68]], "largest_force_eV_per_A": 0.015}, "run_times": ["structure search with the learned potential PET-MAD and D3 (136 atoms): 466 s on 16 vCPUs (AMD EPYC).", "r²SCAN+rVV10 potentials and edges of a bulk crystal in our DFT code, 2 runs (8 to 22 atoms): 7 s each on 16 vCPUs (AMD EPYC).", "HSE06 band edges of a bulk crystal in our DFT code (22 atoms): 16 s on 60 vCPUs (Intel Xeon).", "HSE06 band edges of a bulk crystal in our DFT code (8 atoms): 14 s on 16 vCPUs (AMD EPYC).", "r²SCAN+rVV10 relaxation of a slab in our DFT code, 3 runs (48 to 136 atoms): 73 to 1,927 s each on 16 vCPUs (Intel Xeon).", "r²SCAN+rVV10 single point of a slab in our DFT code, 3 runs (48 to 136 atoms): 68 to 507 s each on 16 vCPUs (AMD EPYC)."]}